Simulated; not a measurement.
{"material": "P2₁/c Pd₇Se₂(001) on Pnma CaSnO₃(010)", "family": "metals on semiconductors and insulators", "design": {"substrate": "CaSnO3", "film": "Pd7Se2", "fit": 1}, "method": "One abrupt interface between two stoichiometric slabs in vacuum, at 0 K, with the film strained to the substrate. Indices are on the axes of each space group's standard setting. Each crystal was relaxed beforehand in r²SCAN+rVV10 in VASP. The learned potential PET-MAD ranked its faces and endings, and with D3 chose the arrangement, and but for magnetic metals and some other magnets set the film's thinning and inner displacements and each slab's far face, which DFT holds as they are. r²SCAN+rVV10 in our DFT code (PAW, 480 eV, dipole correction) relaxed up to 6 Å on each side of the interface, and the same atoms of each slab alone, for up to three pairs of endings. The values are those of the pair with the highest work of separation less the cost of its two cuts, which is the potential's less what the bare slabs gain in DFT. Band edges are those of the unstrained bulk crystals in HSE06, plus any spin–orbit shift from r²SCAN in VASP, lined up by the atoms' potentials in each slab's middle, and followed to the interface along any field there.", "check_against_measurements": {"summary": "The barriers were compared with published measurements on 249 pairs, whatever face was measured and with a pair's two barriers related by its measured gap, and were 0.45 eV off for electrons and 0.53 for holes (root mean square), with the largest misses on wide gaps. Their differences between two substrates under one metal beat predicting none, though for electrons only narrowly without the gaps of over 5 eV, but those between two metals on one substrate didn't: they were 0.44 eV off against 0.38, though 70% of those measured at 0.2 eV or more had the right sign. The works were compared with those of 62 pairs, mostly from liquid drops on ceramics or glass and then raised by 28% (the median by which the solid metals' calculated surface energies exceed their liquids' measured surface tensions), and were 0.76 J/m² too high on average, most of all on nitrides, SiC and diamond, and their differences were worse than predicting none (1.04 against 0.54 J/m²). The dipole is unchecked. Where two metals' barriers were calculated to differ by 0.65 eV or more, the measured difference was typically a third of that, so a ranking of metals is the calculation's, and may not hold in real contacts. The 25 electron barriers that were calculated at 0.6 eV or less, with 1.5 eV or more for holes, were 0.5 eV too low on average. About a fifth of the library was added after this comparison: most of its magnets, ordered alloys and semimetals, every crystal of over 24 atoms, and those with Pr, Nd or a noble gas. Eleven electron barriers with those metals, seven of them Cr's, were then 0.77 eV off, or 0.43 without Cr on BN, which was 2.2 eV too low. Three more were stopped unfinished.", "properties": {"electron barrier": {"bar": "missed, with an error in a change of substrate of 0.63 eV, against a bar of 0.40 and 1.31 for predicting no change", "least_change_taken_as_resolved": "0.65 eV"}, "hole barrier": {"bar": "missed, with an error in a change of substrate of 0.80 eV, against a bar of 0.40 and 1.71 for predicting no change", "least_change_taken_as_resolved": "0.8 eV"}}, "failed": {"a barrier's change between two metals on one substrate": "an error of 0.44 eV, against a bar of 0.40 and 0.38 for predicting no change", "work of separation": "an error in a change of 1.04 J/m², against a bar of 0.45 and 0.54 for predicting no change"}}, "known_limit": "Against measurements of liquid metals on crystals with a gap, this method's works of separation did worse than predicting no change. They are those of ideal, clean faces, and can be many times the measured ones, above all on diamond, SiC and nitrides.", "warnings": ["Nothing tests how far the two crystals would react in time, or whether this interface could be grown. Other faces, endings or oxygen contents can give very different values."], "substrate": {"formula": "CaSnO3", "space_group": "Pnma", "lattice_lengths_A": [5.683, 7.885, 5.51], "face": "(010)", "cells_in_the_ending": 1, "outer_planes_before_relaxing": "O₂, Sn₂ at 0.4 Å, O₂ at 0.9 Å, Ca₂O₂ at 2.4 Å", "on_the_relaxed_bare_face": "each element's outermost atom lies at a depth of 0.0 Å for O, 0.4 Å for Sn and 2.3 Å for Ca", "hse06_gap_eV": 4.21, "r2scan_rvv10_gap_without_spin_orbit_coupling_eV": 3.25, "spin_orbit_coupling_included": true, "bare_ionisation_energy_eV": 7.58, "bare_electron_affinity_eV": 3.37}, "film": {"formula": "Pd7Se2", "space_group": "P2_1/c", "lattice_lengths_A": [5.568, 5.364, 9.458], "face": "(001)", "cells_in_the_ending": 1, "outer_planes_before_relaxing": "Pd, Pd at 0.7 Å, PdSe at 1.3 Å, Pd at 2.0 Å", "on_the_relaxed_bare_face": "each element's outermost atom lies at a depth of 0.0 Å for Pd and 0.4 Å for Se", "note": "The lattice lengths are the unstrained crystal's, and the bare levels the strained film's.", "bare_work_function_eV": 4.72}, "fit": "1 cell of Pd₇Se₂(001) on 1 of CaSnO₃(010), with [010] along [001], in 31.3 Å² and 77 atoms; the film is strained by +2.7% and +2.1% in the plane and −2.9% along its normal", "values": {"electron_barrier_eV": 1.72, "hole_barrier_eV": 2.48, "work_of_separation_J_per_m2": 1.57, "shortest_distance_across_A": 2.14, "interface_dipole_eV": -0.37}, "standard_errors": {}, "definitions": {"electron_barrier_eV": "The substrate's conduction edge less the Fermi level.", "hole_barrier_eV": "The Fermi level less the substrate's valence edge.", "work_of_separation_J_per_m2": "The energy to part the interface into two relaxed slabs, with the film still strained.", "shortest_distance_across_A": "The shortest distance between an atom of the substrate and one of the film.", "interface_dipole_eV": "How far joining raises the film's levels against the substrate's, from where a common vacuum level puts them."}, "search": ["the learned potential PET-MAD, with D3's dispersion, relaxed 64 placings of 4 pairs of endings, and has a work of separation of 1.64 J/m² for this one", "CaSnO₃ ends, before relaxing and in one cell of its face, in O₂, Sn₂ at 0.4 Å, O₂ at 0.9 Å, Ca₂O₂ at 2.4 Å", "Pd₇Se₂ ends, before relaxing and in one cell of its face, in Pd, Pd at 0.7 Å, PdSe at 1.3 Å, Pd at 2.0 Å"], "other_endings": ["in the same DFT with CaSnO₃ ending in Ca₂O₂, O₂ at 1.5 Å, Sn₂ at 2.0 Å, O₂ at 2.4 Å, which ranks 0.19 J/m² behind: electron barrier 1.04 eV, hole barrier 3.16 eV, dipole +1.78 eV and work of separation 1.39 J/m², with a bare ionisation energy of 6.10 eV for CaSnO₃ and Pd–O nearest across (its joined cell's furthest atom, of Pd, moved 0.51 Å)", "in the same DFT with Pd₇Se₂ ending in Pd, PdSe at 0.6 Å, Pd at 1.3 Å, Pd at 2.1 Å, which ranks 0.37 J/m² behind: electron barrier 1.43 eV, hole barrier 2.78 eV, dipole +0.57 eV and work of separation 1.17 J/m², with a bare work function of 5.36 eV for Pd₇Se₂ and Pd–O nearest across (its joined cell's furthest atom, of Pd, moved 0.56 Å; less sure, for a rearranged bare slab)"], "bonding": "shortest distance across 2.14 Å (Pd–O, the film's atom first); contacts within 1.17 times their covalent radii and 0.7 Å of both atoms' shortest: Pd–O 6.4 per nm² at 2.14–2.32 Å, Pd–Sn 6.4 per nm² at 2.69–2.76 Å", "structure": {"cell_A": [[5.51, 0.0, 0.0], [0.0, 5.683, 0.0], [0.0, 0.0, 46.08]], "symbols": "Ca Ca O O O O Sn Sn O O Ca Ca O O O O Sn Sn O O Ca Ca O O O O Sn Sn O O Ca Ca O O O O Sn Sn O O Ca Ca O O O O Sn Sn O O Pd Se Pd Pd Pd Pd Se Pd Pd Pd Se Pd Pd Pd Pd Se Pd Pd Pd Se Pd Pd Pd Pd Se Pd Pd", "substrate_atoms": 50, "positions_from_the_learned_potential_A": [[2.88, 0.35, 6.95], [5.38, 3.2, 6.95], [3.23, 2.62, 6.76], [5.04, 5.46, 6.76], [1.04, 1.75, 8.33], [1.72, 4.59, 8.33], [0.02, 0.01, 8.72], [2.74, 2.85, 8.72], [4.46, 3.94, 9.14], [3.8, 1.1, 9.14], [2.83, 5.37, 10.71], [5.44, 2.53, 10.71], [2.18, 3.06, 10.69], [0.57, 0.22, 10.69], [3.84, 1.14, 12.24], [4.42, 3.98, 12.24], [2.76, 2.84, 12.66], [0.0, 0.0, 12.66], [1.67, 4.54, 13.09], [1.09, 1.7, 13.09], [2.68, 0.31, 14.63], [0.08, 3.15, 14.63], [3.32, 2.62, 14.63], [4.94, 5.47, 14.63], [1.09, 1.7, 16.18], [1.67, 4.54, 16.18], [0.0, 0.0, 16.6], [2.76, 2.84, 16.6], [4.42, 3.98, 17.03], [3.84, 1.14, 17.03], [2.83, 5.38, 18.58], [5.43, 2.54, 18.58], [2.19, 3.06, 18.58], [0.57, 0.22, 18.58], [3.85, 1.14, 20.12], [4.43, 3.98, 20.12], [2.76, 2.84, 20.53], [0.0, 5.68, 20.55], [1.67, 4.54, 20.96], [1.1, 1.69, 20.97], [2.68, 0.3, 22.51], [0.1, 3.15, 22.5], [3.35, 2.62, 22.48], [4.94, 5.46, 22.54], [1.11, 1.64, 24.02], [1.64, 4.48, 23.96], [5.49, 5.65, 24.52], [2.84, 2.9, 24.42], [4.58, 3.83, 24.87], [3.73, 1.06, 24.79], [0.9, 4.9, 38.07], [5.36, 1.08, 39.32], [3.64, 0.04, 37.96], [1.69, 2.1, 38.13], [4.49, 2.86, 37.8], [0.1, 0.83, 36.16], [2.65, 3.94, 36.61], [2.81, 1.57, 35.71], [0.6, 3.54, 35.3], [3.77, 4.91, 34.58], [4.73, 1.66, 34.06], [1.24, 0.19, 33.84], [2.64, 2.75, 33.29], [5.39, 3.51, 32.48], [4.0, 0.38, 31.93], [1.99, 4.59, 31.71], [1.13, 1.35, 31.26], [3.47, 2.96, 30.61], [0.2, 4.65, 29.92], [4.92, 1.37, 29.42], [2.87, 5.59, 29.35], [1.53, 2.5, 28.73], [4.28, 3.28, 27.89], [0.14, 0.06, 27.25], [2.15, 4.37, 27.26], [3.11, 0.93, 26.84], [0.83, 2.56, 26.12]], "relaxed_positions_A": [[2.88, 0.35, 6.95], [5.38, 3.2, 6.95], [3.23, 2.62, 6.76], [5.04, 5.46, 6.76], [1.04, 1.75, 8.33], [1.72, 4.59, 8.33], [0.02, 0.01, 8.72], [2.74, 2.85, 8.72], [4.46, 3.94, 9.14], [3.8, 1.1, 9.14], [2.83, 5.37, 10.71], [5.44, 2.53, 10.71], [2.18, 3.06, 10.69], [0.57, 0.22, 10.69], [3.84, 1.14, 12.24], [4.42, 3.98, 12.24], [2.76, 2.84, 12.66], [0.0, 0.0, 12.66], [1.67, 4.54, 13.09], [1.09, 1.7, 13.09], [2.68, 0.31, 14.63], [0.08, 3.15, 14.63], [3.32, 2.62, 14.63], [4.94, 5.47, 14.63], [1.09, 1.7, 16.18], [1.67, 4.54, 16.18], [0.0, 0.0, 16.6], [2.76, 2.84, 16.6], [4.42, 3.98, 17.03], [3.84, 1.14, 17.03], [2.83, 5.38, 18.58], [5.43, 2.54, 18.58], [2.19, 3.06, 18.58], [0.57, 0.22, 18.58], [3.85, 1.14, 20.11], [4.42, 3.98, 20.12], [2.76, 2.84, 20.53], [0.0, 5.68, 20.55], [1.67, 4.54, 20.95], [1.1, 1.69, 20.97], [2.68, 0.3, 22.52], [0.1, 3.15, 22.51], [3.34, 2.61, 22.48], [4.94, 5.46, 22.53], [1.12, 1.62, 24.01], [1.64, 4.47, 23.95], [5.5, 5.64, 24.53], [2.83, 2.89, 24.42], [4.59, 3.8, 24.81], [3.73, 1.04, 24.78], [0.87, 4.92, 38.08], [5.33, 1.1, 39.32], [3.6, 0.07, 37.96], [1.65, 2.13, 38.13], [4.45, 2.89, 37.8], [0.06, 0.86, 36.16], [2.62, 3.96, 36.61], [2.77, 1.6, 35.71], [0.56, 3.57, 35.31], [3.73, 4.94, 34.58], [4.69, 1.69, 34.06], [1.21, 0.22, 33.84], [2.6, 2.78, 33.29], [5.35, 3.53, 32.48], [3.96, 0.41, 31.94], [1.95, 4.62, 31.71], [1.1, 1.39, 31.26], [3.45, 2.97, 30.62], [0.19, 4.67, 29.94], [4.91, 1.4, 29.41], [2.88, 5.61, 29.33], [1.55, 2.56, 28.74], [4.34, 3.32, 27.9], [0.19, 0.07, 27.28], [2.2, 4.38, 27.23], [3.18, 0.96, 26.84], [0.78, 2.52, 26.13]], "largest_force_eV_per_A": 0.077}, "run_times": ["structure search with the learned potential PET-MAD and D3 (77 atoms): 296 s on 16 vCPUs (AMD EPYC).", "r²SCAN+rVV10 potentials and edges of a bulk crystal in our DFT code (20 atoms): 6 s on 16 vCPUs (AMD EPYC).", "HSE06 band edges of a bulk crystal in our DFT code (20 atoms): 8 s on 60 vCPUs (AMD EPYC).", "r²SCAN+rVV10 relaxation of a slab in our DFT code, 7 runs (27 to 77 atoms): 69 to 772 s each on 16 vCPUs (AMD EPYC, Intel Xeon).", "r²SCAN+rVV10 single point of a slab in our DFT code, 7 runs (27 to 77 atoms): 53 to 586 s each on 16 vCPUs (AMD EPYC, Intel Xeon)."]}